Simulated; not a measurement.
{"material": "Pm-3m NiAl(110) on P-1 In₄Sn₃O₁₂(001)", "family": "metals on semiconductors and insulators", "design": {"substrate": "In4Sn3O12", "film": "NiAl", "fit": 1}, "method": "One abrupt interface between two stoichiometric slabs in vacuum, at 0 K, with the film strained to the substrate. Indices are on the axes of each space group's standard setting. Each crystal was relaxed beforehand in r²SCAN+rVV10 in VASP. The learned potential PET-MAD ranked its faces and endings, and with D3 chose the arrangement, and but for magnetic metals and some other magnets set the film's thinning and inner displacements and each slab's far face, which DFT holds as they are. r²SCAN+rVV10 in our DFT code (PAW, 480 eV, dipole correction) relaxed up to 6 Å on each side of the interface, and the same atoms of each slab alone, for up to three pairs of endings. The values are those of the pair with the highest work of separation less the cost of its two cuts, which is the potential's less what the bare slabs gain in DFT. Band edges are those of the unstrained bulk crystals in HSE06, plus any spin–orbit shift from r²SCAN in VASP, lined up by the atoms' potentials in each slab's middle, and followed to the interface along any field there.", "check_against_measurements": {"summary": "The barriers were compared with published measurements on 249 pairs, whatever face was measured and with a pair's two barriers related by its measured gap, and were 0.45 eV off for electrons and 0.53 for holes (root mean square), with the largest misses on wide gaps. Their differences between two substrates under one metal beat predicting none, though for electrons only narrowly without the gaps of over 5 eV, but those between two metals on one substrate didn't: they were 0.44 eV off against 0.38, though 70% of those measured at 0.2 eV or more had the right sign. The works were compared with those of 62 pairs, mostly from liquid drops on ceramics or glass and then raised by 28% (the median by which the solid metals' calculated surface energies exceed their liquids' measured surface tensions), and were 0.76 J/m² too high on average, most of all on nitrides, SiC and diamond, and their differences were worse than predicting none (1.04 against 0.54 J/m²). The dipole is unchecked. Where two metals' barriers were calculated to differ by 0.65 eV or more, the measured difference was typically a third of that, so a ranking of metals is the calculation's, and may not hold in real contacts. The 25 electron barriers that were calculated at 0.6 eV or less, with 1.5 eV or more for holes, were 0.5 eV too low on average. About a fifth of the library was added after this comparison: most of its magnets, ordered alloys and semimetals, every crystal of over 24 atoms, and those with Pr, Nd or a noble gas. Eleven electron barriers with those metals, seven of them Cr's, were then 0.77 eV off, or 0.43 without Cr on BN, which was 2.2 eV too low. Three more were stopped unfinished.", "properties": {"electron barrier": {"bar": "missed, with an error in a change of substrate of 0.63 eV, against a bar of 0.40 and 1.31 for predicting no change", "least_change_taken_as_resolved": "0.65 eV"}, "hole barrier": {"bar": "missed, with an error in a change of substrate of 0.80 eV, against a bar of 0.40 and 1.71 for predicting no change", "least_change_taken_as_resolved": "0.8 eV"}}, "failed": {"a barrier's change between two metals on one substrate": "an error of 0.44 eV, against a bar of 0.40 and 0.38 for predicting no change", "work of separation": "an error in a change of 1.04 J/m², against a bar of 0.45 and 0.54 for predicting no change"}}, "warnings": ["Only those faces of In₄Sn₃O₁₂ that have small cells were tried, so it may have one of lower energy.", "In₄Sn₃O₁₂ is an ordered cell, which stands for a crystal whose mixed atoms are usually disordered.", "Nothing tests whether the two crystals would react, or whether this interface could be grown. Other faces, endings or oxygen contents can give very different values."], "caution": "Some of these results are doubtful; see the notes after them.", "substrate": {"formula": "In4Sn3O12", "space_group": "P-1", "lattice_lengths_A": [6.178, 6.266, 12.492], "face": "(001)", "cells_in_the_ending": 1, "outer_planes_before_relaxing": "SnO₂, InO at 0.6 Å, O at 1.4 Å, InO at 1.9 Å", "hse06_gap_eV": 2.78, "r2scan_rvv10_gap_without_spin_orbit_coupling_eV": 1.78, "spin_orbit_coupling_included": true, "bare_ionisation_energy_eV": 8.17, "bare_electron_affinity_eV": 5.39}, "film": {"formula": "NiAl", "space_group": "Pm-3m", "lattice_lengths_A": [2.857, 2.857, 2.857], "face": "(110)", "cells_in_the_ending": 1, "outer_planes_before_relaxing": "NiAl, NiAl at 2.0 Å", "note": "The lattice lengths are the unstrained crystal's, and the bare levels the strained film's.", "bare_work_function_eV": 4.88}, "fit": "10 cells of NiAl(110) on 3 of In₄Sn₃O₁₂(001), with [1-10] along [110], in 114.6 Å² and 348 atoms; the film is strained by +0.4% and −1.1% in the plane and +0.4% along its normal", "values": {"electron_barrier_eV": -0.49, "hole_barrier_eV": 3.27, "work_of_separation_J_per_m2": 2.11, "shortest_distance_across_A": 1.81, "interface_dipole_eV": -0.02}, "standard_errors": {"work_of_separation_J_per_m2": 0.03, "electron_barrier_eV": 0.49, "hole_barrier_eV": 0.49, "interface_dipole_eV": 0.49}, "definitions": {"electron_barrier_eV": "The substrate's conduction edge less the Fermi level.", "hole_barrier_eV": "The Fermi level less the substrate's valence edge.", "work_of_separation_J_per_m2": "The energy to part the interface into two relaxed slabs, with the film still strained.", "shortest_distance_across_A": "The shortest distance between an atom of the substrate and one of the film.", "interface_dipole_eV": "How far joining raises the film's levels against the substrate's, from where a common vacuum level puts them.", "standard_errors": "Rough allowances for tied endings, a field in a slab, charge in r²SCAN's bands or a semimetal's gap on the k-mesh. They aren't statistical, and leave out the method's own error."}, "search": ["the learned potential PET-MAD, with D3's dispersion, relaxed 30 placings of 3 pairs of endings, and has a work of separation of 2.20 J/m² for this one", "In₄Sn₃O₁₂ ends, before relaxing and in one cell of its face, in SnO₂, InO at 0.6 Å, O at 1.4 Å, InO at 1.9 Å", "NiAl ends, before relaxing and in one cell of its face, in NiAl, NiAl at 2.0 Å"], "other_endings": ["in the same DFT with In₄Sn₃O₁₂ ending in InO₂, SnO at 0.7 Å, O at 1.5 Å, InO at 1.9 Å, which ranks 0.07 J/m² behind: electron barrier −0.47 eV, hole barrier 3.25 eV, dipole −0.14 eV and work of separation 2.18 J/m² (its joined cell's furthest atom, of O, moved 1.42 Å; less sure, for charge in r²SCAN's own bands, a negative barrier and a rearranged joined cell)", "in the same DFT with In₄Sn₃O₁₂ ending in InO, O at 0.5 Å, SnO at 1.3 Å, InO₂ at 1.9 Å, which ranks 0.43 J/m² behind: electron barrier −0.53 eV, hole barrier 3.31 eV, dipole −0.32 eV and work of separation 1.80 J/m² (its joined cell's furthest atom, of O, moved 1.09 Å; less sure, for charge in r²SCAN's own bands and a negative barrier)", "another pair of endings ties with the first, in this ranking or in the potential's alone, so its values could have come first"], "bonding": "shortest distance across 1.81 Å (Al–O, the film's atom first); contacts within 1.17 times their covalent radii and 0.7 Å of both atoms' shortest: Al–O 8.7 per nm² at 1.81–1.93 Å, Ni–O 3.5 per nm² at 1.99–2.17 Å, Ni–Sn 3.5 per nm² at 2.43–2.78 Å, Ni–In 2.6 per nm² at 2.52–2.68 Å, Al–In 2.6 per nm² at 2.85–3.04 Å", "structure": {"cell_A": [[5.167, 6.184, 0.0], [-13.366, 6.184, 0.0], [0.0, 0.0, 50.4]], "symbols": "O O Sn O In O In O O Sn O O In O O Sn In O O O O In Sn O O In O O Sn O O In O In O Sn O O O O Sn O In O In O O Sn O O In O O Sn In O O O O In Sn O O In O O Sn O O In O In O Sn O O O O Sn O In O In O O Sn O O In O O Sn In O O O O In Sn O O In O O Sn O O In O In O Sn O O O O Sn O In O In O O Sn O O In O O Sn In O O O O In Sn O O In O O Sn O O In O In O Sn O O O O Sn O In O In O O Sn O O In O O Sn In O O O O In Sn O O In O O Sn O O In O In O Sn O O O O Sn O In O In O O Sn O O In O O Sn In O O O O In Sn O O In O O Sn O O In O In O Sn O O Ni Al Ni Al Ni Al Ni Al Ni Al Ni Al Ni Al Ni Al Ni Al Ni Al Ni Al Ni Al Ni Al Ni Al Ni Al Ni Al Ni Al Ni Al Ni Al Ni Al Ni Al Ni Al Ni Al Ni Al Ni Al Ni Al Ni Al Ni Al Ni Al Ni Al Ni Al Ni Al Ni Al Ni Al Ni Al Ni Al Ni Al Ni Al Ni Al Ni Al Ni Al Ni Al Ni Al Ni Al Ni Al Ni Al Ni Al Ni Al Ni Al Ni Al Ni Al Ni Al Ni Al Ni Al Ni Al Ni Al Ni Al Ni Al Ni Al Ni Al", "substrate_atoms": 228, "positions_from_the_learned_potential_A": [[-4.3, 7.82, 7.66], [-6.97, 6.44, 7.53], [-2.45, 7.24, 8.06], [-2.19, 9.36, 8.26], [-4.25, 9.74, 8.56], [-9.76, 5.56, 8.87], [-5.6, 6.72, 9.1], [-5.78, 8.86, 9.66], [-1.89, 7.4, 10.03], [-7.64, 9.4, 10.19], [-7.39, 11.39, 10.43], [-3.47, 9.8, 10.75], [-8.94, 5.78, 11.01], [-4.55, 7.0, 11.2], [-6.86, 9.2, 12.08], [-4.8, 8.83, 12.07], [-11.96, 5.58, 12.51], [-10.05, 4.69, 12.72], [-1.66, 6.21, 12.72], [-5.54, 7.51, 13.62], [-3.33, 9.03, 13.62], [-1.44, 8.13, 13.8], [-8.59, 4.86, 14.28], [-7.51, 10.79, 14.33], [-2.72, 6.71, 15.09], [-4.57, 7.95, 15.41], [-4.76, 10.16, 15.6], [-6.92, 8.52, 15.84], [-6.7, 10.53, 16.22], [-5.32, 6.32, 16.66], [-7.59, 4.83, 16.73], [-1.69, 6.97, 17.0], [-3.55, 8.16, 17.31], [-3.77, 10.1, 18.08], [-5.95, 10.27, 18.14], [-4.7, 6.85, 18.59], [-6.71, 7.51, 18.69], [-9.05, 6.0, 18.73], [-7.41, 3.95, 19.69], [-4.58, 8.62, 19.73], [-6.59, 9.29, 19.83], [-11.52, 5.86, 20.28], [-7.52, 6.03, 20.34], [-1.57, 7.97, 21.11], [-3.43, 9.17, 21.43], [-8.87, 5.13, 21.69], [-5.98, 9.81, 21.76], [-10.77, 5.61, 22.2], [-4.37, 7.62, 22.58], [-12.71, 5.98, 22.83], [-6.73, 8.18, 23.01], [-2.39, 9.42, 23.33], [-9.96, 5.34, 24.09], [-7.87, 5.09, 24.14], [-3.68, 8.0, 24.62], [-1.79, 7.1, 24.8], [-5.76, 8.62, 24.8], [-3.45, 9.94, 25.73], [-7.39, 11.42, 25.69], [-5.48, 10.56, 25.88], [-6.52, 7.32, 26.31], [-4.46, 7.08, 26.52], [-6.67, 9.15, 27.25], [-7.59, 4.27, 27.47], [-1.67, 6.37, 27.62], [-9.9, 4.81, 28.03], [-3.55, 6.77, 28.36], [-3.19, 8.75, 28.66], [-5.36, 7.31, 29.25], [-5.59, 9.43, 29.16], [-7.58, 10.45, 29.48], [-6.69, 6.27, 30.44], [-2.51, 6.65, 30.3], [-2.39, 9.06, 30.52], [-4.45, 9.64, 30.98], [-6.64, 8.64, 31.51], [-10.48, 7.82, 7.66], [-13.15, 6.44, 7.53], [-8.62, 7.24, 8.06], [-8.36, 9.36, 8.26], [2.94, 3.55, 8.56], [2.59, 5.56, 8.87], [-11.78, 6.72, 9.1], [1.41, 2.68, 9.66], [-8.06, 7.4, 10.03], [-0.46, 3.22, 10.19], [-0.2, 5.2, 10.43], [-9.65, 9.8, 10.75], [3.41, 5.78, 11.01], [-10.73, 7.0, 11.2], [0.32, 3.02, 12.08], [-10.97, 8.83, 12.07], [0.4, 5.58, 12.51], [2.31, 4.69, 12.72], [-7.84, 6.21, 12.72], [-11.72, 7.51, 13.62], [-9.51, 9.03, 13.62], [-7.62, 8.13, 13.8], [3.76, 4.86, 14.28], [-0.33, 4.61, 14.33], [-8.9, 6.71, 15.09], [-10.74, 7.95, 15.41], [2.43, 3.97, 15.6], [0.27, 2.34, 15.84], [0.49, 4.35, 16.22], [-11.49, 6.32, 16.66], [-8.61, 11.01, 16.73], [-7.87, 6.97, 17.0], [-9.73, 8.16, 17.31], [-9.95, 10.1, 18.08], [1.24, 4.09, 18.14], [-10.88, 6.85, 18.59], [0.48, 1.33, 18.69], [3.3, 6.0, 18.73], [-8.42, 10.14, 19.69], [-10.76, 8.62, 19.73], [0.6, 3.1, 19.83], [0.83, 5.86, 20.28], [4.83, 6.03, 20.34], [-7.74, 7.97, 21.11], [-9.6, 9.17, 21.43], [3.49, 5.13, 21.69], [1.21, 3.63, 21.76], [1.58, 5.61, 22.2], [-10.55, 7.62, 22.58], [-0.35, 5.98, 22.83], [0.46, 2.0, 23.01], [-8.57, 9.42, 23.33], [2.4, 5.34, 24.09], [-8.88, 11.27, 24.14], [-9.85, 8.0, 24.62], [-7.96, 7.1, 24.8], [1.43, 2.44, 24.8], [-9.61, 9.92, 25.71], [-0.22, 5.24, 25.72], [1.69, 4.37, 25.85], [0.68, 1.09, 26.28], [-10.61, 7.03, 26.47], [0.4, 2.9, 27.2], [-8.52, 10.38, 27.43], [-7.79, 6.5, 27.71], [2.35, 4.76, 27.91], [-9.72, 6.82, 28.32], [-9.5, 8.85, 28.63], [-11.57, 7.23, 29.06], [1.48, 3.19, 29.03], [-0.46, 4.22, 29.47], [-12.83, 6.24, 30.38], [-8.88, 6.91, 30.37], [-8.92, 9.23, 30.55], [2.38, 3.68, 30.88], [0.31, 2.2, 31.12], [-3.29, 1.64, 7.66], [-0.79, 6.44, 7.53], [-1.44, 1.06, 8.06], [-1.18, 3.17, 8.26], [-3.24, 3.55, 8.56], [-3.58, 5.56, 8.87], [0.57, 6.72, 9.1], [-4.77, 2.68, 9.66], [-0.88, 1.22, 10.03], [-6.63, 3.22, 10.19], [-6.38, 5.2, 10.43], [-2.46, 3.62, 10.75], [-2.76, 5.78, 11.01], [1.63, 7.0, 11.2], [-5.85, 3.02, 12.08], [-3.78, 2.65, 12.07], [-5.78, 5.58, 12.51], [-3.87, 4.69, 12.72], [4.52, 6.21, 12.72], [0.64, 7.51, 13.62], [-2.32, 2.85, 13.62], [-0.43, 1.95, 13.8], [-2.41, 4.86, 14.28], [-6.5, 4.61, 14.33], [3.46, 6.71, 15.09], [-3.55, 1.77, 15.41], [-3.75, 3.97, 15.6], [-0.74, 8.52, 15.84], [-5.68, 4.35, 16.22], [0.86, 6.32, 16.66], [-1.42, 4.83, 16.73], [-0.68, 0.78, 17.0], [-2.54, 1.98, 17.31], [-2.76, 3.92, 18.08], [-4.93, 4.09, 18.14], [1.47, 6.85, 18.59], [-0.53, 7.51, 18.69], [-2.87, 6.0, 18.73], [-1.23, 3.95, 19.69], [-3.57, 2.44, 19.73], [-5.58, 3.1, 19.83], [-5.35, 5.86, 20.28], [-1.34, 6.03, 20.34], [-0.55, 1.79, 21.11], [-2.42, 2.99, 21.43], [-2.69, 5.13, 21.69], [-4.97, 3.63, 21.76], [-4.6, 5.61, 22.2], [1.81, 7.62, 22.58], [-6.53, 5.98, 22.83], [-0.55, 8.18, 23.01], [-1.38, 3.24, 23.33], [-3.78, 5.34, 24.09], [-1.69, 5.09, 24.14], [-2.66, 1.82, 24.62], [-0.78, 0.92, 24.8], [-4.74, 2.44, 24.8], [-2.45, 3.76, 25.73], [-6.42, 5.27, 25.74], [-4.52, 4.38, 25.85], [-0.34, 7.27, 26.31], [1.76, 7.04, 26.41], [-5.77, 2.93, 27.19], [-1.38, 4.23, 27.46], [4.59, 6.35, 27.62], [-3.91, 4.83, 27.99], [2.66, 6.73, 28.24], [-2.43, 2.65, 28.59], [0.75, 7.08, 28.87], [-4.59, 3.11, 28.92], [-6.74, 4.44, 29.43], [-0.26, 6.16, 30.39], [3.58, 6.81, 30.11], [-1.6, 2.73, 30.51], [-3.93, 4.73, 31.84], [-5.36, 2.6, 30.76], [-5.84, 9.0, 42.73], [-8.21, 8.38, 42.87], [-7.13, 7.45, 40.75], [-6.92, 9.93, 40.8], [-5.84, 9.0, 38.78], [-8.21, 8.38, 38.77], [-7.12, 7.44, 36.79], [-6.89, 9.91, 36.78], [-5.83, 8.99, 34.7], [-8.21, 8.37, 34.86], [-7.29, 7.38, 32.94], [-6.96, 9.98, 32.72], [-8.42, 5.91, 42.73], [-10.79, 5.29, 42.87], [-4.55, 10.54, 40.75], [-9.5, 6.83, 40.8], [-8.42, 5.9, 38.78], [-10.79, 5.29, 38.77], [-4.53, 10.55, 36.77], [-9.52, 6.84, 36.74], [-8.49, 5.96, 34.69], [-10.8, 5.29, 34.77], [-4.56, 10.63, 32.84], [-9.55, 6.74, 32.14], [-7.99, 10.86, 42.73], [3.0, 4.05, 42.87], [-9.29, 9.31, 40.75], [4.29, 5.6, 40.8], [-8.0, 10.85, 38.78], [3.0, 4.05, 38.77], [-9.29, 9.32, 36.8], [4.28, 5.6, 36.78], [-7.98, 10.81, 34.82], [2.99, 4.05, 34.79], [-9.26, 9.21, 32.97], [4.29, 5.52, 32.82], [-10.58, 7.76, 42.73], [0.42, 0.96, 42.87], [-11.87, 6.22, 40.75], [1.71, 2.51, 40.8], [-10.58, 7.76, 38.78], [0.42, 0.96, 38.77], [-11.87, 6.2, 36.77], [1.72, 2.49, 36.74], [-10.61, 7.76, 34.57], [0.44, 0.92, 34.8], [-11.87, 6.2, 32.8], [1.71, 2.58, 32.22], [3.22, 6.53, 42.73], [0.84, 5.91, 42.87], [1.92, 4.98, 40.75], [2.13, 7.45, 40.8], [3.21, 6.52, 38.78], [0.84, 5.91, 38.77], [1.91, 4.98, 36.76], [2.11, 7.47, 36.73], [3.22, 6.53, 34.76], [0.84, 5.9, 34.77], [1.92, 4.95, 32.82], [2.12, 7.32, 32.69], [0.63, 3.44, 42.73], [-1.74, 2.82, 42.87], [-0.66, 1.89, 40.75], [-0.45, 4.36, 40.8], [0.63, 3.43, 38.78], [-1.74, 2.81, 38.77], [-0.66, 1.9, 36.77], [-0.45, 4.36, 36.73], [0.68, 3.38, 34.67], [-1.75, 2.81, 34.79], [-0.65, 1.8, 32.95], [-0.44, 4.42, 32.84], [-4.11, 2.2, 42.73], [-1.31, 7.76, 42.87], [-0.24, 6.83, 40.75], [-5.19, 3.12, 40.8], [-4.11, 2.19, 38.78], [-1.31, 7.76, 38.77], [-0.25, 6.82, 36.77], [-5.18, 3.11, 36.74], [-4.16, 2.25, 34.55], [-1.32, 7.73, 34.77], [-0.27, 6.75, 32.83], [-5.06, 3.3, 32.38], [-1.52, 5.29, 42.73], [-3.9, 4.67, 42.87], [-2.82, 3.74, 40.75], [-2.61, 6.22, 40.8], [-1.53, 5.29, 38.78], [-3.9, 4.67, 38.77], [-2.83, 3.77, 36.74], [-2.64, 6.23, 36.73], [-1.62, 5.31, 34.71], [-3.91, 4.7, 34.66], [-2.58, 3.49, 32.67], [-2.83, 6.21, 32.05], [-6.26, 4.05, 42.73], [-3.47, 9.62, 42.87], [-2.39, 8.69, 40.75], [-7.35, 4.98, 40.8], [-6.27, 4.05, 38.78], [-3.47, 9.62, 38.77], [-2.38, 8.7, 36.77], [-7.35, 4.97, 36.73], [-6.19, 4.0, 34.68], [-3.49, 9.63, 34.78], [-2.4, 8.66, 32.92], [-7.39, 4.91, 32.84], [-3.68, 7.15, 42.73], [-6.05, 6.53, 42.87], [-4.98, 5.6, 40.75], [-4.76, 8.07, 40.8], [-3.68, 7.14, 38.78], [-6.05, 6.52, 38.77], [-4.98, 5.58, 36.75], [-4.75, 8.06, 36.72], [-3.72, 7.14, 34.51], [-6.08, 6.52, 34.8], [-5.26, 5.92, 32.71], [-4.92, 8.31, 32.23]], "relaxed_positions_A": [[-4.3, 7.82, 7.66], [-6.97, 6.44, 7.53], [-2.45, 7.24, 8.06], [-2.19, 9.36, 8.26], [-4.25, 9.74, 8.56], [-9.76, 5.56, 8.87], [-5.6, 6.72, 9.1], [-5.78, 8.86, 9.66], [-1.89, 7.4, 10.03], [-7.64, 9.4, 10.19], [-7.39, 11.39, 10.43], [-3.47, 9.8, 10.75], [-8.94, 5.78, 11.01], [-4.55, 7.0, 11.2], [-6.86, 9.2, 12.08], [-4.8, 8.83, 12.07], [-11.96, 5.58, 12.51], [-10.05, 4.69, 12.72], [-1.66, 6.21, 12.72], [-5.54, 7.51, 13.62], [-3.33, 9.03, 13.62], [-1.44, 8.13, 13.8], [-8.59, 4.86, 14.28], [-7.51, 10.79, 14.33], [-2.72, 6.71, 15.09], [-4.57, 7.95, 15.41], [-4.76, 10.16, 15.6], [-6.92, 8.52, 15.84], [-6.7, 10.53, 16.22], [-5.32, 6.32, 16.66], [-7.59, 4.83, 16.73], [-1.69, 6.97, 17.0], [-3.55, 8.16, 17.31], [-3.77, 10.1, 18.08], [-5.95, 10.27, 18.14], [-4.7, 6.85, 18.59], [-6.71, 7.51, 18.69], [-9.05, 6.0, 18.73], [-7.41, 3.95, 19.69], [-4.58, 8.62, 19.73], [-6.59, 9.29, 19.83], [-11.52, 5.86, 20.28], [-7.52, 6.03, 20.34], [-1.57, 7.97, 21.11], [-3.43, 9.17, 21.43], [-8.87, 5.13, 21.69], [-5.98, 9.81, 21.76], [-10.77, 5.61, 22.2], [-4.37, 7.62, 22.58], [-12.71, 5.98, 22.83], [-6.73, 8.18, 23.01], [-2.39, 9.42, 23.33], [-9.96, 5.34, 24.09], [-7.87, 5.09, 24.14], [-3.68, 8.0, 24.62], [-1.79, 7.1, 24.8], [-5.76, 8.62, 24.8], [-3.44, 9.94, 25.72], [-7.38, 11.41, 25.66], [-5.49, 10.57, 25.91], [-6.51, 7.32, 26.32], [-4.46, 7.08, 26.51], [-6.69, 9.15, 27.24], [-7.6, 4.26, 27.48], [-1.7, 6.36, 27.58], [-9.91, 4.79, 28.03], [-3.56, 6.77, 28.36], [-3.15, 8.73, 28.64], [-5.39, 7.3, 29.19], [-5.64, 9.43, 29.19], [-7.62, 10.47, 29.45], [-6.68, 6.27, 30.46], [-2.54, 6.64, 30.3], [-2.4, 9.07, 30.52], [-4.43, 9.6, 30.96], [-6.65, 8.67, 31.45], [-10.48, 7.82, 7.66], [-13.15, 6.44, 7.53], [-8.62, 7.24, 8.06], [-8.36, 9.36, 8.26], [2.94, 3.55, 8.56], [2.59, 5.56, 8.87], [-11.78, 6.72, 9.1], [1.41, 2.68, 9.66], [-8.06, 7.4, 10.03], [-0.46, 3.22, 10.19], [-0.2, 5.2, 10.43], [-9.65, 9.8, 10.75], [3.41, 5.78, 11.01], [-10.73, 7.0, 11.2], [0.32, 3.02, 12.08], [-10.97, 8.83, 12.07], [0.4, 5.58, 12.51], [2.31, 4.69, 12.72], [-7.84, 6.21, 12.72], [-11.72, 7.51, 13.62], [-9.51, 9.03, 13.62], [-7.62, 8.13, 13.8], [3.76, 4.86, 14.28], [-0.33, 4.61, 14.33], [-8.9, 6.71, 15.09], [-10.74, 7.95, 15.41], [2.43, 3.97, 15.6], [0.27, 2.34, 15.84], [0.49, 4.35, 16.22], [-11.49, 6.32, 16.66], [-8.61, 11.01, 16.73], [-7.87, 6.97, 17.0], [-9.73, 8.16, 17.31], [-9.95, 10.1, 18.08], [1.24, 4.09, 18.14], [-10.88, 6.85, 18.59], [0.48, 1.33, 18.69], [3.3, 6.0, 18.73], [-8.42, 10.14, 19.69], [-10.76, 8.62, 19.73], [0.6, 3.1, 19.83], [0.83, 5.86, 20.28], [4.83, 6.03, 20.34], [-7.74, 7.97, 21.11], [-9.6, 9.17, 21.43], [3.49, 5.13, 21.69], [1.21, 3.63, 21.76], [1.58, 5.61, 22.2], [-10.55, 7.62, 22.58], [-0.35, 5.98, 22.83], [0.46, 2.0, 23.01], [-8.57, 9.42, 23.33], [2.4, 5.34, 24.09], [-8.88, 11.27, 24.14], [-9.85, 8.0, 24.62], [-7.96, 7.1, 24.8], [1.43, 2.44, 24.8], [-9.61, 9.92, 25.7], [-0.22, 5.24, 25.69], [1.68, 4.37, 25.88], [0.69, 1.08, 26.3], [-10.6, 7.0, 26.45], [0.38, 2.9, 27.19], [-8.55, 10.38, 27.44], [-7.81, 6.47, 27.68], [2.33, 4.75, 27.92], [-9.73, 6.8, 28.34], [-9.51, 8.82, 28.61], [-11.63, 7.19, 28.96], [1.44, 3.18, 29.05], [-0.49, 4.26, 29.43], [-12.81, 6.25, 30.42], [-8.92, 6.88, 30.36], [-8.94, 9.22, 30.56], [2.39, 3.7, 30.86], [0.36, 2.22, 30.99], [-3.29, 1.64, 7.66], [-0.79, 6.44, 7.53], [-1.44, 1.06, 8.06], [-1.18, 3.17, 8.26], [-3.24, 3.55, 8.56], [-3.58, 5.56, 8.87], [0.57, 6.72, 9.1], [-4.77, 2.68, 9.66], [-0.88, 1.22, 10.03], [-6.63, 3.22, 10.19], [-6.38, 5.2, 10.43], [-2.46, 3.62, 10.75], [-2.76, 5.78, 11.01], [1.63, 7.0, 11.2], [-5.85, 3.02, 12.08], [-3.78, 2.65, 12.07], [-5.78, 5.58, 12.51], [-3.87, 4.69, 12.72], [4.52, 6.21, 12.72], [0.64, 7.51, 13.62], [-2.32, 2.85, 13.62], [-0.43, 1.95, 13.8], [-2.41, 4.86, 14.28], [-6.5, 4.61, 14.33], [3.46, 6.71, 15.09], [-3.55, 1.77, 15.41], [-3.75, 3.97, 15.6], [-0.74, 8.52, 15.84], [-5.68, 4.35, 16.22], [0.86, 6.32, 16.66], [-1.42, 4.83, 16.73], [-0.68, 0.78, 17.0], [-2.54, 1.98, 17.31], [-2.76, 3.92, 18.08], [-4.93, 4.09, 18.14], [1.47, 6.85, 18.59], [-0.53, 7.51, 18.69], [-2.87, 6.0, 18.73], [-1.23, 3.95, 19.69], [-3.57, 2.44, 19.73], [-5.58, 3.1, 19.83], [-5.35, 5.86, 20.28], [-1.34, 6.03, 20.34], [-0.55, 1.79, 21.11], [-2.42, 2.99, 21.43], [-2.69, 5.13, 21.69], [-4.97, 3.63, 21.76], [-4.6, 5.61, 22.2], [1.81, 7.62, 22.58], [-6.53, 5.98, 22.83], [-0.55, 8.18, 23.01], [-1.38, 3.24, 23.33], [-3.78, 5.34, 24.09], [-1.69, 5.09, 24.14], [-2.66, 1.82, 24.62], [-0.78, 0.92, 24.8], [-4.74, 2.44, 24.8], [-2.45, 3.76, 25.72], [-6.41, 5.27, 25.71], [-4.52, 4.38, 25.87], [-0.33, 7.26, 26.34], [1.76, 7.01, 26.39], [-5.76, 2.93, 27.17], [-1.4, 4.23, 27.46], [4.53, 6.34, 27.55], [-3.9, 4.83, 27.98], [2.63, 6.73, 28.24], [-2.45, 2.64, 28.58], [0.69, 7.08, 28.79], [-4.61, 3.14, 28.95], [-6.69, 4.44, 29.4], [-0.27, 6.2, 30.39], [3.58, 6.82, 30.07], [-1.59, 2.72, 30.5], [-3.94, 4.72, 31.81], [-5.35, 2.57, 30.77], [-5.85, 8.99, 42.77], [-8.22, 8.37, 42.91], [-7.15, 7.44, 40.79], [-6.93, 9.91, 40.84], [-5.86, 8.99, 38.82], [-8.23, 8.37, 38.81], [-7.13, 7.43, 36.83], [-6.9, 9.89, 36.79], [-5.81, 8.97, 34.65], [-8.21, 8.36, 34.88], [-7.27, 7.37, 32.94], [-6.97, 9.97, 32.72], [-8.44, 5.9, 42.77], [-10.81, 5.28, 42.91], [-4.56, 10.53, 40.79], [-9.52, 6.82, 40.84], [-8.44, 5.89, 38.82], [-10.81, 5.28, 38.81], [-4.54, 10.54, 36.79], [-9.53, 6.84, 36.77], [-8.51, 5.94, 34.7], [-10.82, 5.27, 34.79], [-4.59, 10.64, 32.85], [-9.56, 6.74, 32.17], [-8.01, 10.85, 42.77], [2.99, 4.04, 42.91], [-9.3, 9.3, 40.79], [4.28, 5.59, 40.84], [-8.01, 10.84, 38.82], [2.98, 4.04, 38.81], [-9.29, 9.32, 36.83], [4.27, 5.59, 36.79], [-7.99, 10.79, 34.81], [2.99, 4.04, 34.81], [-9.26, 9.18, 32.98], [4.29, 5.52, 32.85], [-10.59, 7.75, 42.77], [0.4, 0.95, 42.91], [-11.89, 6.2, 40.79], [1.69, 2.49, 40.84], [-10.6, 7.75, 38.82], [0.4, 0.95, 38.81], [-11.88, 6.19, 36.81], [1.71, 2.48, 36.75], [-10.61, 7.74, 34.58], [0.42, 0.91, 34.83], [-11.89, 6.21, 32.82], [1.68, 2.58, 32.21], [3.2, 6.52, 42.77], [0.83, 5.9, 42.91], [1.91, 4.97, 40.79], [2.12, 7.44, 40.84], [3.2, 6.51, 38.82], [0.83, 5.89, 38.81], [1.89, 4.97, 36.79], [2.1, 7.47, 36.75], [3.17, 6.52, 34.76], [0.81, 5.89, 34.8], [1.91, 4.95, 32.84], [2.1, 7.31, 32.72], [0.62, 3.42, 42.77], [-1.75, 2.81, 42.91], [-0.68, 1.88, 40.79], [-0.46, 4.35, 40.84], [0.61, 3.42, 38.82], [-1.76, 2.8, 38.81], [-0.67, 1.89, 36.79], [-0.46, 4.35, 36.73], [0.7, 3.35, 34.63], [-1.77, 2.82, 34.81], [-0.67, 1.82, 32.96], [-0.45, 4.42, 32.85], [-4.12, 2.19, 42.77], [-1.33, 7.75, 42.91], [-0.25, 6.82, 40.79], [-5.2, 3.11, 40.84], [-4.13, 2.18, 38.82], [-1.33, 7.75, 38.81], [-0.27, 6.82, 36.81], [-5.18, 3.11, 36.75], [-4.17, 2.25, 34.53], [-1.33, 7.73, 34.81], [-0.31, 6.75, 32.84], [-5.07, 3.29, 32.4], [-1.54, 5.28, 42.77], [-3.91, 4.66, 42.91], [-2.83, 3.73, 40.79], [-2.62, 6.2, 40.84], [-1.54, 5.28, 38.82], [-3.91, 4.66, 38.81], [-2.82, 3.77, 36.78], [-2.65, 6.23, 36.74], [-1.65, 5.33, 34.68], [-3.92, 4.7, 34.71], [-2.59, 3.48, 32.66], [-2.83, 6.2, 32.08], [-6.28, 4.04, 42.77], [-3.48, 9.61, 42.91], [-2.41, 8.68, 40.79], [-7.36, 4.97, 40.84], [-6.28, 4.04, 38.82], [-3.49, 9.6, 38.81], [-2.39, 8.69, 36.81], [-7.36, 4.96, 36.75], [-6.2, 4.0, 34.69], [-3.49, 9.62, 34.79], [-2.34, 8.67, 32.92], [-7.41, 4.92, 32.85], [-3.7, 7.14, 42.77], [-6.07, 6.52, 42.91], [-4.99, 5.59, 40.79], [-4.78, 8.06, 40.84], [-3.7, 7.13, 38.82], [-6.07, 6.51, 38.81], [-5.0, 5.57, 36.8], [-4.75, 8.05, 36.73], [-3.73, 7.15, 34.43], [-6.08, 6.51, 34.83], [-5.26, 5.91, 32.7], [-4.93, 8.32, 32.26]], "largest_force_eV_per_A": 0.027}, "notes_on_the_results": {"known_limit": "The crystals have begun to react or mix, which the values include, where atoms have lost at least half of their shortest bonds to their own crystal and are bonded to the other: 1 O of In₄Sn₃O₁₂ (from In to Al). Against measurements of liquid metals on crystals with a gap, this method's works of separation did worse than predicting no change. They are those of ideal, clean faces, and can be many times the measured ones, above all on diamond, SiC and nitrides.", "warnings": ["The Fermi level has reached r²SCAN's own conduction band, whose carriers hold it back, so the barriers are less sure. The edges are read just behind the relaxed atoms.", "A negative barrier's size isn't reliable, since the edges were corrected after the charge had settled, and the k-mesh misses the band's extremum. It means that there is little or no barrier, and that the other is about the gap.", "The joined cell has rearranged, moving an atom of O in In₄Sn₃O₁₂ by 1.5 Å, and another search could end elsewhere."]}, "run_times": ["structure search with the learned potential PET-MAD and D3 (348 atoms): 1,137 s on 16 vCPUs (Intel Xeon).", "r²SCAN+rVV10 potentials and edges of a bulk crystal in our DFT code (38 atoms): 14 s on 16 vCPUs (AMD EPYC).", "HSE06 band edges of a bulk crystal in our DFT code (38 atoms): 17 s on 60 vCPUs (AMD EPYC).", "r²SCAN+rVV10 relaxation of a slab in our DFT code, 7 runs (120 to 348 atoms): 100 to 1,728 s each on 16 vCPUs (AMD EPYC, Intel Xeon).", "r²SCAN+rVV10 single point of a slab in our DFT code, 3 runs (348 atoms): 443 to 1,024 s each on 60 vCPUs (AMD EPYC, Intel Xeon).", "r²SCAN+rVV10 single point of a slab in our DFT code, 4 runs (120 to 228 atoms): 48 to 297 s each on 16 vCPUs (AMD EPYC)."]}